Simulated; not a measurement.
{"film": "amorphous In–Ga oxide (In:Ga = 1:1)", "defect": "an added O₂ molecule", "series": "O₂ molecules in amorphous In–Ga oxide (In:Ga = 1:1), from site to site", "method": "Plane-wave PAW DFT in our DFT code, at the one k-point (¼, ¼, ¼) and at the film's own fixed lattice. r²SCAN found the structures, with the middle of a smooth cutoff at 330 eV in the searches and then at 540 eV. HSE06, DD-PBE0 and HISS are single points at those structures, at 510 eV. DD-PBE0 has 1/ε∞ = 0.275 of exact exchange, by the film's calculated ε∞, and HISS is a double range-separated hybrid. An even number of electrons was relaxed without spin, and then tested for a lower magnetic state in r²SCAN, but not in the hybrids. \"HSE06, relaxed\" is no single point, but has each structure converged again in HSE06. At each charge DFT relaxed starting structures about the site. Where a first round of those gave a form of the wanted sort, with an even number of electrons, a learned potential proposed more. The lowest form of that sort was taken, which needn't be the lowest in the cell. Where hops were searched, it then settled, step by step, into any lower minimum that it reaches with its charge kept, either over less than 0.2 eV or, if that minimum is no hop away, by a way no higher than its lowest hop. The film wasn't annealed about it. The two added O stay bonded: as a molecule at 0, a superoxide at −1 and a peroxide at −2. Unlike other even forms, the molecule was relaxed with spin, as a triplet, and has to keep at least 1.4 of its spin of 2 on its own atoms. Two separate added O may lie lower, and so may the charge −4, as two oxide ions. The first starts lay within about 3.5 Å of the chosen O, and were followed wherever they relaxed to. No dispersion correction was added, which would lower a molecule's energy in the film. Its turning and rattling are treated as harmonic vibrations, which is crude in a wide void. A hop moves the defect by over 1.5 Å, or changes which anions are bonded to each other. It keeps its charge all the way, and in r²SCAN has a barrier back of at least 0.15 eV. Ways on which the charge leaves for a band weren't aimed at, and don't count. A hop may only cross the void that it's in, and leaving that can take several times as much, so the lowest doesn't show how mobile it is. It starts beside its cell's widest void, so the barriers to leaving that are probably higher than those between narrower places. Only the triplet's moves to other voids were aimed at, and at most sites only to those in which the molecule has at least 1.6 of its spin. That shuts out narrow voids, and any where it shares its spin with the film's O. A way counts if it keeps 1.4 at every minimum, though it may have less at a saddle. Splitting, or bonding to the film's O as a singlet, may be easier. A hop's barrier is r²SCAN's highest saddle over the start, with no zero-point energy or correction for images. Where it has several, those within 0.1 eV of that one were tested too, and some lower ones, as where its prefactor is large. Its rate adds the waiting time over any of them that lengthens the wait by a quarter or more in some method. An untested one may still be the slowest. A rate is along that one way, and counts no time in any minimum but the start. A hop's end may fall further. A single hop may be undone, so these aren't the activation energies of diffusion. Climbing-image nudged elastic bands (NEBs) ran towards the likeliest neighbouring minima. A saddle was sought at each hump, and any that converged was relaxed down both sides, until saddles, or NEBs with no hump, joined the two ends, or a few rounds had run. The lowest hops found are given, with each sort of end in turn. Rates are from harmonic transition-state theory with quantum modes and no thermal expansion, times Skodje and Truhlar's tunnelling factor for a parabolic barrier. A prefactor is one saddle's rate divided by exp(−barrier/kT), so it includes the zero-point energy, which the barrier leaves out. Every method's rate has r²SCAN's prefactor, in which any other mode within 15 cm⁻¹ of zero counts as 15. The modes are the whole cell's, at the lower cutoff. Structures and charges are r²SCAN's. A way that was still unjoined after a few rounds of NEBs was dropped, unless those put it under every joined hop, in which case more were run. In, Ga and Zn count as bonded to O, F or N within 2.65, 2.35 and 2.5 Å, and to Cl within 0.35 more. Two anions are bonded within 2.1 Å, or 2.3 with Cl. A metal's count of O leaves out an added O₂. Its bond to O is broken or made if it passes that length by 0.15 Å on both sides.", "film's_making": "The film is modelled by 8 cubic, periodic and stoichiometric cells of 180 atoms, with no surface and no hydrogen of their own. A learned potential cooled each from a melt, at 10 K/ps from 1,900 to 700 K, at no pressure. r²SCAN relaxed the cells to zero pressure, though a cube keeps a shear stress of about 1 GPa, and aged them: it put a vacancy (neutral, and +2) or a proton at each O, or a hydride beside each metal atom, relaxed, undid that and relaxed again, and kept any form that was over 0.04 eV lower with no O–O or metal–metal bond. A wider search can still find lower ones. A sputtered or ALD film isn't made so, and its structure may differ.", "known_errors": "At 14 sites of seven such defects in two compositions, r²SCAN's search was repeated with about twice the starts and paths. Two, of F and Cl in an O's place, found lower starts and hadn't ended. Of the others' 14 lowest barriers, eight stayed within 0.05 eV, and six fell, by 3 to 23%, so a lower hop is often missed. Converged again in cells four times as large, in r²SCAN at the lower cutoff, 13 barriers moved by 0.06 eV (root mean square; 4% of their mean), and one of them by about 20%. Another, which moves 26 atoms, didn't converge there. At the same structures, 94 r²SCAN barriers, none of them O₂'s, differed in VASP by 0.05 eV (root mean square; 4% of their mean), and the oxide ion's by 9%. Against the RPA at the same structures, 131 barriers of F, Cl, N₂ and the oxide ion differed by 8% in r²SCAN, 4% in HSE06, 5% in DD-PBE0 and 14% in HISS (root mean squares, over their mean of 1.3 eV). These defects' prefactors weren't tested, and nor was the harmonic approximation.", "lab_check": "We know of no measured barrier or rate that is surely this defect's, so these values are unchecked.", "cell": {"atoms": "In36 Ga36 O108", "side_Å": 13.2, "film's_density_g/cm³": 6.02}, "site": "cell 3, site 175, an O that was chosen beside its cell's widest void", "charges": [{"charge": "0", "start": {"it_is": "a triplet O₂ molecule", "bonds": ["O–O at 1.212 Å"], "its_anions": [{"atom": "O", "its_metals_(and_how_many_O_each_has)": "none", "Bader_charge_e": 0.0, "spin": 0.98}, {"atom": "O", "its_metals_(and_how_many_O_each_has)": "none", "Bader_charge_e": -0.12, "spin": 0.83}]}, "other_charges'_lowest_forms,_with_electrons_at_the_conduction_edge": {"−1": {"away_Å": 1.0, "over_this_start,_with_that_move_but_no_barrier_eV": {"r²SCAN": -0.2, "HSE06": -0.39, "DD-PBE0": -0.79, "HISS": -0.81, "HSE06, relaxed": -0.43}}, "−2": {"away_Å": 2.3, "over_this_start,_with_that_move_but_no_barrier_eV": {"r²SCAN": 0.05, "HSE06": -0.2, "DD-PBE0": -0.97, "HISS": -0.87, "HSE06, relaxed": -0.27}}}, "search": "12 relaxations at neighbouring places, 9 NEBs and 7 saddles, some of which may be the same", "hops": [{"hop": "O₂ moves to another place", "its_move_Å": 5.81, "saddles_on_the_way": 2, "film's_change": {"furthest_move": "O by 6.20 Å", "move_over_0.5_Å": "7 O, 1 In and 1 Ga", "bonds_broken": "3 In–O and 1 Ga–O", "bonds_made": "1 In–O and 1 Ga–O"}, "saddle": {"its_unstable_mode_moves_most": "O", "bonds": ["O–O at 1.243 Å"], "its_anions": [{"atom": "O", "its_metals_(and_how_many_O_each_has)": "In at 2.49 Å (5 O)", "Bader_charge_e": -0.17, "spin": 0.75}, {"atom": "O", "its_metals_(and_how_many_O_each_has)": "In at 2.58 Å (6 O)", "Bader_charge_e": -0.11, "spin": 0.88}], "moving_O's_metals": "In at 2.49 Å (5 O)", "atoms_within_3.5_Å_of_the_moving_O_xyz": "O 0.00 0.00 0.00; O 0.54 -0.89 0.68; In 0.23 1.39 2.06; O 0.10 2.49 0.17; O -0.87 -0.82 -2.26; O 2.14 0.64 1.43; O 1.69 -1.51 -1.42; O -2.67 -0.39 0.21; Ga -0.13 -2.42 -1.37; O -0.98 -0.15 2.65; Ga -2.40 -0.07 -1.56; In -1.74 -1.83 1.45; In 2.92 -0.26 -0.32; O -0.31 -2.93 0.39; O 2.44 1.59 -1.49; Ga 1.67 2.99 -0.62", "imaginary_wavenumber_cm⁻¹": 105}, "end": {"it_is": "a triplet O₂ molecule", "bonds": ["O–O at 1.218 Å"], "its_anions": [{"atom": "O", "its_metals_(and_how_many_O_each_has)": "none", "Bader_charge_e": -0.03, "spin": 0.95}, {"atom": "O", "its_metals_(and_how_many_O_each_has)": "In at 2.47 Å (5 O)", "Bader_charge_e": -0.19, "spin": 0.75}]}, "end_over_the_start_eV": {"r²SCAN": 1.39, "HSE06": 1.41, "DD-PBE0": 1.4, "HISS": 1.44, "HSE06, relaxed": 1.37}, "barrier_eV": {"r²SCAN": 2.15, "HSE06": 2.29, "DD-PBE0": 2.31, "HISS": 2.43, "HSE06, relaxed": 2.24}, "barrier's_range_across_methods": {"eV": 0.29, "percent_of_their_mean": 13}, "zero-point_change_eV": 0.02, "rates": {"100 °C": {"prefactor_THz": 2.3, "log10_of_the_rate_per_second": {"r²SCAN": -16.6, "HSE06": -18.6, "DD-PBE0": -18.8, "HISS": -20.5, "HSE06, relaxed": -17.9}, "range_in_decades": 3.9}, "250 °C": {"prefactor_THz": 2.5, "log10_of_the_rate_per_second": {"r²SCAN": -8.3, "HSE06": -9.7, "DD-PBE0": -9.8, "HISS": -11.1, "HSE06, relaxed": -9.2}, "range_in_decades": 2.8}, "400 °C": {"prefactor_THz": 2.6, "log10_of_the_rate_per_second": {"r²SCAN": -3.6, "HSE06": -4.8, "DD-PBE0": -4.9, "HISS": -5.8, "HSE06, relaxed": -4.4}, "range_in_decades": 2.2}}}], "notes": ["In r²SCAN, HSE06, DD-PBE0, HISS and relaxed HSE06, another charge's lowest form lies under the top of every hop that was found, so it may sooner change its charge in a film that has free electrons. Doing so in place may take more."]}], "note_on_the_runs": "A run of rough relaxations has up to four, with the time of all and the steps of the longest.", "run_times": ["rough r²SCAN relaxations of a search, in our DFT code, 3 runs (182 atoms): 1,396 to 5,762 s each on 8 vCPUs (AMD EPYC, Intel Xeon).", "rough r²SCAN bands, with their saddles and descents, in our DFT code, 9 runs (182 atoms): 287 to 9,704 s each on 8 vCPUs (AMD EPYC, Intel Xeon).", "r²SCAN saddle search and single point, in our DFT code (182 atoms): 535 s on 16 vCPUs (AMD EPYC).", "single points in HSE06, DD-PBE0, HISS, with the search for lower states, in our DFT code, 2 runs (182 atoms): 243 to 448 s each on one H100.", "HSE06 saddle search and single point, in our DFT code (182 atoms): 207 s on one H100.", "r²SCAN relaxation and single point, in our DFT code (182 atoms): 491 s on 16 vCPUs (AMD EPYC).", "HSE06 relaxation and single point, in our DFT code (182 atoms): 73 s on one H100.", "the whole cell's rough r²SCAN force constants, by finite differences, in our DFT code (182 atoms): 397 s on one H100.", "the whole cell's rough r²SCAN force constants, by finite differences, in our DFT code (182 atoms): 22,139 s on 8 vCPUs (Intel Xeon)."]}